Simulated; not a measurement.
{"formula": "BaAl2As2", "space_group": "P2_1/c", "property": "band gap", "method": {"name": "HSE06, without phonons or spin–orbit coupling, but for the values that name the coupling", "program": "dft", "known_error": "In our tests on 150 semiconductors to which it gave 1 to 4 eV, HSE06 missed the measured gap by 0.3 eV on average, and was up to about 1 eV too narrow in ionic ones."}, "notes": ["HSE06's band edges were sought on its k-mesh, at points where the ground state's bands lie at or near their edges, and where its own levels pointed to a narrower gap. So a place that symmetry doesn't fix is usually taken from those bands, and is only rough.", "Coordinates of k are in the reciprocal axes of the conventional cell."], "structure": {"cell": {"a": 7.598, "b": 9.882, "c": 7.598, "beta": 115.22}, "sites": [["Ba", "4e", 0.0851, 0.096, 0.2771], ["Al", "4e", 0.4402, 0.7108, 0.8755], ["Al", "4e", 0.4413, 0.0062, 0.7662], ["As", "4e", 0.2315, 0.6827, 0.0545], ["As", "4e", 0.2895, 0.1172, 0.9644]], "relaxed_in": "r²SCAN+rVV10", "starting_structure": "a guess, made by putting other elements into another crystal's structure, and relaxing or resizing it with learned potentials"}, "values": {"band_gap_eV": 1.52, "gap_type": "indirect", "valence_top_at": "near k = (0.17, 0.29, −0.17)", "conduction_bottom_at": "near k = (0.3, 0, −0.05)", "least_direct_gap_eV": 1.68, "least_direct_gap_at": "near k = (0.23, 0, −0.06)", "band_gap_with_spin_orbit_eV": 1.51}, "ground_state": {"method": "r²SCAN+rVV10", "program": "dft", "energy_above_hull_meV_per_atom": 13, "band_gap_eV": 1.27, "magnetic_order": "none"}, "notes_on_the_results": {"notes": ["At their nearest, the two edges' k-points lie 0.27 Å⁻¹ apart.", "The gap with spin–orbit coupling is HSE06's, less the 0.01 eV that the coupling takes from the gap in r²SCAN on this structure."]}, "run_times": {"this_property": ["HSE06 single point with band energies (20 atoms, 45 k-points, bands at 12 k-points): 51 s on 32 vCPUs (AMD EPYC).", "r²SCAN single point (20 atoms, 3×3×3 k-mesh): 14 s on 4 vCPUs (AMD EPYC).", "r²SCAN single point (20 atoms, 90 k-points): 13 s on 16 vCPUs (AMD EPYC).", "r²SCAN single point with band energies, 2 runs (20 atoms, 3×3×3 k-mesh): 15 s (bands at 72 k-points) and 19 s (bands at 56 k-points) on 16 vCPUs (AMD EPYC).", "r²SCAN single point with band energies (20 atoms, 3×3×3 k-mesh, bands at 10 k-points): 20 s on 4 vCPUs (AMD EPYC).", "r²SCAN+SOC single point with band energies (20 atoms, 3×3×3 k-mesh, with a search for the band edges over many further k-points): 44 s on 16 vCPUs (AMD EPYC).", "Together these used 54 vCPU-minutes.", "Of these, the runs added for a study of the band edges with spin–orbit coupling (methods run: r²SCAN, r²SCAN+SOC) used 27 vCPU-minutes.", "A calculation may also rest on runs that weren't added for it."]}}